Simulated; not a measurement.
{"material": "Pmn2₁ WTe₂(001) on I-42d CuGaS₂(101)", "family": "metals on semiconductors and insulators", "design": {"substrate": "CuGaS2", "film": "WTe2", "fit": 1}, "method": "One abrupt interface between two stoichiometric slabs in vacuum, at 0 K, with the film strained to the substrate. Indices are on the axes of each space group's standard setting. Each crystal was relaxed beforehand in r²SCAN+rVV10 in VASP. The learned potential PET-MAD ranked its faces and endings, and with D3 chose the arrangement, and but for magnetic metals and some other magnets set the film's thinning and inner displacements and each slab's far face, which DFT holds as they are. r²SCAN+rVV10 in our DFT code (PAW, 480 eV, dipole correction) relaxed up to 6 Å on each side of the interface, and the same atoms of each slab alone, for up to three pairs of endings. The values are those of the pair with the highest work of separation less the cost of its two cuts, which is the potential's less what the bare slabs gain in DFT. Band edges are those of the unstrained bulk crystals in HSE06, plus any spin–orbit shift from r²SCAN in VASP, lined up by the atoms' potentials in each slab's middle, and followed to the interface along any field there.", "check_against_measurements": {"summary": "The barriers were compared with published measurements on 249 pairs, whatever face was measured and with a pair's two barriers related by its measured gap, and were 0.45 eV off for electrons and 0.53 for holes (root mean square), with the largest misses on wide gaps. Their differences between two substrates under one metal beat predicting none, though for electrons only narrowly without the gaps of over 5 eV, but those between two metals on one substrate didn't: they were 0.44 eV off against 0.38, though 70% of those measured at 0.2 eV or more had the right sign. The works were compared with those of 62 pairs, mostly from liquid drops on ceramics or glass and then raised by 28% (the median by which the solid metals' calculated surface energies exceed their liquids' measured surface tensions), and were 0.76 J/m² too high on average, most of all on nitrides, SiC and diamond, and their differences were worse than predicting none (1.04 against 0.54 J/m²). The dipole is unchecked. Where two metals' barriers were calculated to differ by 0.65 eV or more, the measured difference was typically a third of that, so a ranking of metals is the calculation's, and may not hold in real contacts. The 25 electron barriers that were calculated at 0.6 eV or less, with 1.5 eV or more for holes, were 0.5 eV too low on average. About a fifth of the library was added after this comparison: most of its magnets, ordered alloys and semimetals, every crystal of over 24 atoms, and those with Pr, Nd or a noble gas. Eleven electron barriers with those metals, seven of them Cr's, were then 0.77 eV off, or 0.43 without Cr on BN, which was 2.2 eV too low. Three more were stopped unfinished.", "properties": {"electron barrier": {"bar": "missed, with an error in a change of substrate of 0.63 eV, against a bar of 0.40 and 1.31 for predicting no change", "least_change_taken_as_resolved": "0.65 eV"}, "hole barrier": {"bar": "missed, with an error in a change of substrate of 0.80 eV, against a bar of 0.40 and 1.71 for predicting no change", "least_change_taken_as_resolved": "0.8 eV"}}, "failed": {"a barrier's change between two metals on one substrate": "an error of 0.44 eV, against a bar of 0.40 and 0.38 for predicting no change", "work of separation": "an error in a change of 1.04 J/m², against a bar of 0.45 and 0.54 for predicting no change"}}, "known_limit": "Against measurements of liquid metals on crystals with a gap, this method's works of separation did worse than predicting no change. They are those of ideal, clean faces, and can be many times the measured ones, above all on diamond, SiC and nitrides. Our DFT code often warns that a k-mesh, which is shifted off Γ, lacks the crystal's symmetry. For 107 bulk crystals with that warning, the HSE06 gaps were within 0.1 eV of VASP's. Its effect on the slabs is untested.", "warnings": ["Nothing tests how far the two crystals would react in time, or whether this interface could be grown. Other faces, endings or oxygen contents can give very different values."], "caution": "Some of these results are doubtful; see the notes after them.", "substrate": {"formula": "CuGaS2", "space_group": "I-42d", "lattice_lengths_A": [5.306, 5.306, 10.462], "face": "(101)", "cells_in_the_ending": 1, "outer_planes_before_relaxing": "Cu, S at 0.6 Å, Cu at 1.2 Å, S at 1.8 Å", "on_the_relaxed_bare_face": "each element's outermost atom lies at a depth of 0.0 Å for S, 0.5 Å for Cu and 2.0 Å for Ga", "hse06_gap_eV": 2.18, "r2scan_rvv10_gap_without_spin_orbit_coupling_eV": 1.28, "spin_orbit_coupling_included": true, "bare_ionisation_energy_eV": 5.91, "bare_electron_affinity_eV": 3.73}, "film": {"formula": "WTe2", "space_group": "Pmn2_1", "lattice_lengths_A": [3.497, 6.279, 14.387], "face": "(001)", "cells_in_the_ending": 1, "outer_planes_before_relaxing": "Te, Te at 0.6 Å, W₂ at 2.1 Å", "on_the_relaxed_bare_face": "each element's outermost atom lies at a depth of 0.0 Å for Te and 1.9 Å for W", "note": "The lattice lengths are the unstrained crystal's, and the bare levels the strained film's.", "bare_work_function_eV": 4.68}, "fit": "4 cells of WTe₂(001) on 3 of CuGaS₂(101), with [010] along [11-1], in 93.4 Å² and 168 atoms; the film is strained by +3.8% and +2.4% in the plane and −3.6% along its normal", "values": {"electron_barrier_eV": 1.46, "hole_barrier_eV": 0.72, "work_of_separation_J_per_m2": 0.26, "shortest_distance_across_A": 2.59, "interface_dipole_eV": -0.51}, "standard_errors": {"electron_barrier_eV": 0.2, "hole_barrier_eV": 0.2, "interface_dipole_eV": 0.2}, "definitions": {"electron_barrier_eV": "The substrate's conduction edge less the Fermi level.", "hole_barrier_eV": "The Fermi level less the substrate's valence edge.", "work_of_separation_J_per_m2": "The energy to part the interface into two relaxed slabs, with the film still strained.", "shortest_distance_across_A": "The shortest distance between an atom of the substrate and one of the film.", "interface_dipole_eV": "How far joining raises the film's levels against the substrate's, from where a common vacuum level puts them.", "standard_errors": "Rough allowances for tied endings, a field in a slab, charge in r²SCAN's bands or a semimetal's gap on the k-mesh. They aren't statistical, and leave out the method's own error."}, "search": ["the learned potential PET-MAD, with D3's dispersion, relaxed 32 placings of 2 pairs of endings, and has a work of separation of 0.38 J/m² for this one", "CuGaS₂ ends, before relaxing and in one cell of its face, in Cu, S at 0.6 Å, Cu at 1.2 Å, S at 1.8 Å", "WTe₂ ends, before relaxing and in one cell of its face, in Te, Te at 0.6 Å, W₂ at 2.1 Å"], "other_endings": ["in the same DFT with CuGaS₂ ending in S, Ga at 0.6 Å, S at 1.2 Å, Ga at 1.8 Å, which ranks 0.05 J/m² behind: electron barrier 0.78 eV, hole barrier 1.40 eV, dipole −0.02 eV and work of separation 0.21 J/m², with a bare ionisation energy of 6.10 eV for CuGaS₂ and Te–S nearest across (its joined cell's furthest atom, of Ga, moved 0.69 Å)"], "bonding": "shortest distance across 2.59 Å (Te–Cu, the film's atom first); contacts within 1.17 times their covalent radii and 0.7 Å of both atoms' shortest: Te–Cu 3.2 per nm² at 2.59–2.66 Å", "structure": {"cell_A": [[-2.653, 5.865, 0.0], [-13.264, -5.865, 0.0], [0.0, 0.0, 50.4]], "symbols": "S Ga S Ga S Cu S Cu S Ga S Ga S Cu S Cu S Ga S Ga S Cu S Cu S Ga S Ga S Cu S Cu S Ga S Ga S Cu S Cu S Ga S Ga S Cu S Cu S Ga S Ga S Cu S Cu S Ga S Ga S Cu S Cu S Ga S Ga S Cu S Cu S Ga S Ga S Cu S Cu S Ga S Ga S Cu S Cu S Ga S Ga S Cu S Cu S Ga S Ga S Cu S Cu S Ga S Ga S Cu S Cu S Ga S Ga S Cu S Cu Te Te W W Te Te Te Te W W Te Te Te Te W W Te Te Te Te W W Te Te Te Te W W Te Te Te Te W W Te Te Te Te W W Te Te Te Te W W Te Te", "substrate_atoms": 120, "positions_from_the_learned_potential_A": [[-3.98, -0.83, 7.27], [-8.34, 0.77, 8.39], [-9.35, 2.74, 8.25], [-5.31, -1.47, 8.95], [-6.56, 0.37, 9.68], [-5.21, 2.17, 10.14], [-6.64, 3.87, 10.78], [-2.69, -0.22, 11.36], [-9.28, 1.57, 11.97], [-7.96, 3.33, 12.56], [-3.98, 5.1, 13.15], [-5.31, 1.0, 13.74], [-6.63, 2.77, 14.34], [-5.31, 4.53, 14.93], [-9.28, 0.43, 15.52], [-7.96, 2.2, 16.11], [-3.98, 3.96, 16.7], [-5.31, -0.13, 17.29], [-6.63, 1.63, 17.88], [-5.31, 3.4, 18.47], [-3.98, -0.7, 19.07], [-7.96, 1.07, 19.66], [-9.28, 2.83, 20.25], [-5.31, -1.27, 20.84], [-6.63, 0.5, 21.43], [-5.31, 2.27, 22.02], [-6.63, 4.03, 22.61], [-2.65, -0.07, 23.21], [-9.28, 1.7, 23.8], [-7.96, 3.47, 24.39], [-3.97, 5.23, 24.99], [-5.3, 1.1, 25.58], [-6.61, 2.9, 26.1], [-5.28, 4.63, 26.78], [-9.26, 0.6, 27.34], [-7.9, 2.4, 27.91], [-3.98, 4.04, 28.61], [-10.84, 0.3, 28.86], [-6.79, 1.85, 29.72], [-5.36, 3.45, 30.33], [-14.59, -0.83, 7.27], [-3.03, 0.77, 8.39], [-4.04, 2.74, 8.25], [-2.66, 4.39, 8.95], [-1.25, 0.37, 9.68], [-13.16, -3.69, 10.14], [-14.6, -1.99, 10.78], [-13.3, -0.22, 11.36], [-3.98, 1.57, 11.97], [-2.65, 3.33, 12.56], [-11.94, -0.77, 13.15], [-13.26, -4.87, 13.74], [-1.33, 2.77, 14.34], [-13.26, -1.33, 14.93], [-3.98, 0.43, 15.52], [-2.65, 2.2, 16.11], [-11.94, -1.9, 16.7], [-2.65, 5.73, 17.29], [-1.33, 1.63, 17.88], [-13.26, -2.47, 18.47], [-14.59, -0.7, 19.07], [-2.65, 1.07, 19.66], [-3.98, 2.83, 20.25], [-2.65, 4.6, 20.84], [-1.33, 0.5, 21.43], [-13.26, -3.6, 22.02], [-14.59, -1.83, 22.61], [-13.26, -0.07, 23.21], [-3.98, 1.7, 23.8], [-2.65, 3.47, 24.39], [-11.91, -0.63, 24.96], [-13.26, -4.74, 25.59], [-1.33, 2.9, 26.14], [-13.22, -1.24, 26.73], [-3.96, 0.53, 27.33], [-2.61, 2.29, 27.96], [-11.85, -1.72, 28.51], [-5.66, 0.26, 28.72], [-1.44, 1.55, 29.67], [-13.27, -2.71, 29.82], [-9.28, -0.83, 7.27], [-13.64, 0.77, 8.39], [-12.0, -3.13, 8.25], [-10.62, -1.47, 8.95], [-11.86, 0.37, 9.68], [-10.51, 2.17, 10.14], [-9.3, -1.99, 10.78], [-7.99, -0.22, 11.36], [-11.94, -4.3, 11.97], [-10.61, -2.53, 12.56], [-6.63, -0.77, 13.15], [-10.61, 1.0, 13.74], [-9.28, -3.1, 14.34], [-7.96, -1.33, 14.93], [-14.59, 0.43, 15.52], [-10.61, -3.67, 16.11], [-6.63, -1.9, 16.7], [-10.61, -0.13, 17.29], [-11.94, 1.63, 17.88], [-7.96, -2.47, 18.47], [-9.28, -0.7, 19.07], [-13.26, 1.07, 19.66], [-11.94, -3.03, 20.25], [-10.61, -1.27, 20.84], [-11.94, 0.5, 21.43], [-10.61, 2.27, 22.02], [-9.29, -1.83, 22.61], [-7.96, -0.07, 23.21], [-11.94, -4.16, 23.8], [-10.61, -2.4, 24.39], [-6.64, -0.65, 24.99], [-10.6, 1.13, 25.58], [-9.27, -2.96, 26.15], [-7.96, -1.2, 26.79], [-14.48, 0.57, 27.27], [-10.49, -3.55, 27.99], [-6.64, -1.76, 28.59], [-0.2, 0.08, 28.62], [-9.52, -4.16, 29.89], [-7.68, -2.99, 30.14], [-12.0, -5.18, 43.13], [-1.74, 2.92, 42.53], [-2.8, 5.27, 41.2], [-12.7, -3.66, 41.01], [-13.76, -1.32, 39.71], [-0.86, 0.92, 39.08], [-2.06, 3.56, 36.33], [-12.42, -4.39, 35.53], [-14.16, -0.96, 34.35], [-1.56, 2.02, 34.12], [-3.0, 5.64, 32.71], [-13.18, -2.48, 32.4], [-8.69, -3.71, 43.13], [-11.69, -1.48, 42.53], [-12.75, 0.87, 41.2], [-9.39, -2.2, 41.01], [-10.45, 0.15, 39.71], [-10.81, -3.47, 39.08], [-12.05, -0.71, 36.15], [-8.96, -3.03, 35.73], [-10.47, 0.59, 34.28], [-11.09, -2.22, 34.17], [-12.9, 1.18, 33.02], [-9.95, -0.95, 32.08], [-5.37, -2.25, 43.13], [-8.37, -0.01, 42.53], [-9.44, 2.33, 41.2], [-6.07, -0.73, 41.01], [-7.13, 1.62, 39.71], [-7.49, -2.01, 39.08], [-8.65, 0.65, 36.26], [-5.73, -1.52, 35.48], [-7.41, 1.93, 34.23], [-8.17, -0.97, 34.11], [-9.63, 2.67, 32.65], [-6.51, 0.28, 32.36], [-2.06, -0.78, 43.13], [-5.06, 1.46, 42.53], [-6.12, 3.8, 41.2], [-2.76, 0.74, 41.01], [-3.82, 3.08, 39.71], [-4.18, -0.54, 39.08], [-5.43, 2.19, 36.13], [-2.37, -0.08, 35.73], [-3.87, 3.54, 34.32], [-4.46, 0.69, 34.14], [-6.18, 4.12, 32.78], [-3.38, 2.05, 32.12]], "relaxed_positions_A": [[-3.98, -0.83, 7.27], [-8.34, 0.77, 8.39], [-9.35, 2.74, 8.25], [-5.31, -1.47, 8.95], [-6.56, 0.37, 9.68], [-5.21, 2.17, 10.14], [-6.64, 3.87, 10.78], [-2.69, -0.22, 11.36], [-9.28, 1.57, 11.97], [-7.96, 3.33, 12.56], [-3.98, 5.1, 13.15], [-5.31, 1.0, 13.74], [-6.63, 2.77, 14.34], [-5.31, 4.53, 14.93], [-9.28, 0.43, 15.52], [-7.96, 2.2, 16.11], [-3.98, 3.96, 16.7], [-5.31, -0.13, 17.29], [-6.63, 1.63, 17.88], [-5.31, 3.4, 18.47], [-3.98, -0.7, 19.07], [-7.96, 1.07, 19.66], [-9.28, 2.83, 20.25], [-5.31, -1.27, 20.84], [-6.63, 0.5, 21.43], [-5.31, 2.27, 22.02], [-6.63, 4.03, 22.61], [-2.65, -0.07, 23.21], [-9.28, 1.7, 23.8], [-7.96, 3.47, 24.39], [-3.97, 5.23, 25.0], [-5.3, 1.11, 25.57], [-6.61, 2.91, 26.1], [-5.28, 4.63, 26.79], [-9.25, 0.6, 27.33], [-7.91, 2.4, 27.89], [-4.01, 4.03, 28.64], [-10.84, 0.28, 28.83], [-6.79, 1.84, 29.7], [-5.45, 3.48, 30.35], [-14.59, -0.83, 7.27], [-3.03, 0.77, 8.39], [-4.04, 2.74, 8.25], [-2.66, 4.39, 8.95], [-1.25, 0.37, 9.68], [-13.16, -3.69, 10.14], [-14.6, -1.99, 10.78], [-13.3, -0.22, 11.36], [-3.98, 1.57, 11.97], [-2.65, 3.33, 12.56], [-11.94, -0.77, 13.15], [-13.26, -4.87, 13.74], [-1.33, 2.77, 14.34], [-13.26, -1.33, 14.93], [-3.98, 0.43, 15.52], [-2.65, 2.2, 16.11], [-11.94, -1.9, 16.7], [-2.65, 5.73, 17.29], [-1.33, 1.63, 17.88], [-13.26, -2.47, 18.47], [-14.59, -0.7, 19.07], [-2.65, 1.07, 19.66], [-3.98, 2.83, 20.25], [-2.65, 4.6, 20.84], [-1.33, 0.5, 21.43], [-13.26, -3.6, 22.02], [-14.59, -1.83, 22.61], [-13.26, -0.07, 23.21], [-3.98, 1.7, 23.8], [-2.65, 3.47, 24.39], [-11.91, -0.63, 24.96], [-13.26, -4.73, 25.59], [-1.34, 2.9, 26.16], [-13.24, -1.23, 26.73], [-3.96, 0.54, 27.32], [-2.62, 2.29, 27.98], [-11.86, -1.74, 28.5], [-5.65, 0.23, 28.69], [-1.46, 1.52, 29.71], [-13.26, -2.76, 29.8], [-9.28, -0.83, 7.27], [-13.64, 0.77, 8.39], [-12.0, -3.13, 8.25], [-10.62, -1.47, 8.95], [-11.86, 0.37, 9.68], [-10.51, 2.17, 10.14], [-9.3, -1.99, 10.78], [-7.99, -0.22, 11.36], [-11.94, -4.3, 11.97], [-10.61, -2.53, 12.56], [-6.63, -0.77, 13.15], [-10.61, 1.0, 13.74], [-9.28, -3.1, 14.34], [-7.96, -1.33, 14.93], [-14.59, 0.43, 15.52], [-10.61, -3.67, 16.11], [-6.63, -1.9, 16.7], [-10.61, -0.13, 17.29], [-11.94, 1.63, 17.88], [-7.96, -2.47, 18.47], [-9.28, -0.7, 19.07], [-13.26, 1.07, 19.66], [-11.94, -3.03, 20.25], [-10.61, -1.27, 20.84], [-11.94, 0.5, 21.43], [-10.61, 2.27, 22.02], [-9.29, -1.83, 22.61], [-7.96, -0.07, 23.21], [-11.94, -4.16, 23.8], [-10.61, -2.4, 24.39], [-6.64, -0.64, 24.99], [-10.6, 1.13, 25.57], [-9.26, -2.95, 26.14], [-7.97, -1.2, 26.79], [-14.48, 0.58, 27.29], [-10.47, -3.54, 27.99], [-6.66, -1.77, 28.61], [-0.21, 0.08, 28.61], [-9.48, -4.16, 29.88], [-7.64, -3.02, 30.24], [-12.01, -5.12, 43.27], [-1.75, 2.98, 42.66], [-2.81, 5.32, 41.33], [-12.71, -3.61, 41.14], [-13.77, -1.26, 39.84], [-0.87, 0.98, 39.21], [-2.09, 3.59, 36.41], [-12.36, -4.46, 35.76], [-13.96, -0.96, 34.5], [-1.42, 2.09, 34.23], [-2.97, 5.62, 32.93], [-13.22, -2.44, 32.37], [-8.7, -3.66, 43.27], [-11.7, -1.42, 42.66], [-12.76, 0.92, 41.33], [-9.4, -2.14, 41.14], [-10.46, 0.21, 39.84], [-10.82, -3.42, 39.21], [-12.01, -0.76, 36.4], [-8.99, -3.03, 35.73], [-10.61, 0.5, 34.42], [-11.29, -2.27, 34.26], [-12.96, 1.22, 33.03], [-9.93, -1.02, 32.26], [-5.38, -2.19, 43.27], [-8.38, 0.05, 42.66], [-9.45, 2.39, 41.33], [-6.08, -0.67, 41.14], [-7.14, 1.67, 39.84], [-7.5, -1.95, 39.21], [-8.68, 0.69, 36.31], [-5.67, -1.62, 35.67], [-7.25, 1.94, 34.34], [-8.01, -0.88, 34.2], [-9.63, 2.68, 32.8], [-6.54, 0.29, 32.29], [-2.07, -0.72, 43.27], [-5.07, 1.51, 42.66], [-6.13, 3.86, 41.33], [-2.77, 0.79, 41.14], [-3.83, 3.14, 39.84], [-4.19, -0.49, 39.21], [-5.41, 2.11, 36.34], [-2.39, -0.1, 35.74], [-3.97, 3.43, 34.47], [-4.68, 0.59, 34.21], [-6.2, 4.14, 32.81], [-3.33, 1.97, 32.29]], "largest_force_eV_per_A": 0.078}, "notes_on_the_results": {"warnings": ["The Fermi level has reached r²SCAN's own valence band, whose carriers hold it back, so the barriers are less sure. The edges are read just behind the relaxed atoms.", "WTe₂ has few states at its Fermi level, which its faces, strain or doping can therefore move, and it's calculated without spin–orbit coupling."]}, "run_times": ["structure search with the learned potential PET-MAD and D3 (168 atoms): 284 s on 16 vCPUs (AMD EPYC).", "r²SCAN+rVV10 potentials and edges of a bulk crystal in our DFT code (8 atoms): 7 s on 16 vCPUs (AMD EPYC).", "HSE06 band edges of a bulk crystal in our DFT code (8 atoms): 11 s on 16 vCPUs (AMD EPYC).", "r²SCAN+rVV10 relaxation of a slab in our DFT code, 5 runs (48 to 168 atoms): 182 to 2,351 s each on 16 vCPUs (AMD EPYC, Intel Xeon).", "r²SCAN+rVV10 single point of a slab in our DFT code, 4 runs (120 to 168 atoms): 207 to 681 s each on 60 vCPUs (Intel Xeon).", "r²SCAN+rVV10 single point of a slab in our DFT code (48 atoms): 109 s on 16 vCPUs (Intel Xeon)."]}